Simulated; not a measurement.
{"formula": "Ba2Al2O5", "space_group": "Imma", "property": "orbital make-up of the electronic states", "method": {"name": "r²SCAN, with Löwdin's projections of the states", "program": "our DFT code", "known_error": "In our tests on 61 crystals, our DFT code and VASP agreed within 0.05 eV on a centre and 1 point on a share nine times in ten, but another choice of orbitals often changes a share by 10 to 60% of itself, and typically moves a centre by 0.1 eV, or by 0.3 for an early metal's d and 0.7 for a metal's p."}, "notes": ["Our DFT code projects the states on free atoms' orbitals, made orthogonal by Löwdin's method, and our own script averages over energy, so counts and shares are approximate.", "A shell's centre is the mean energy of the middle 80% of its filled states, over all its element's atoms, and its marks are the means around their 10% and 90% points. Its count includes its share of the bonds, so a formally empty shell has one too.", "What a shell has below the lowest energy that is counted, as in the 2s bands of N, O and F, is left out, so its count can be short.", "Energies are from the valence-band top, and states are counted down to −12 eV, or −17 for Ba 5p. A shell may have gaps between its marks, so its centre is a mean and needn't be a level. Weight in a distant band can pull a mark far out, and the centre too.", "The shares of the highest filled and the lowest empty state are means over any states that are degenerate with them. Those within 0.3 eV can differ, since a flatter band nearby can outweigh that state.", "The empty d shell of Ba is projected on for the shares, and not for the counts.", "The d shell of Ba is wide enough to take in part of the neighbours' states, so its weight in the filled states can be too high.", "These states are calculated without spin–orbit coupling, which would split Ba 5p.", "The remaining notes are on the crystal's structure and ground state.", "The gap in r²SCAN is typically 20 to 30% too narrow, by our tests."], "caution": "Some of these results are doubtful; see the notes after them.", "values": {"filled_shells": {"Ba 5p": {"electrons_per_atom": 5.8, "centre_eV": -10.23, "lower_mark_eV": -10.8, "upper_mark_eV": -8.1}, "Al 3p": {"electrons_per_atom": 0.8, "centre_eV": -3.6, "lower_mark_eV": -7.8, "upper_mark_eV": -1.7}, "O 2p": {"electrons_per_atom": 5.3, "centre_eV": -2.05, "lower_mark_eV": -4.9, "upper_mark_eV": -0.5}}, "shares_within_0.3_eV_of_the_valence_band_top_percent": {"O 2p": 93, "Ba 5d": 3, "Al 3p": 1, "the rest": 4}, "shares_within_0.3_eV_of_the_conduction_band_bottom_percent": {"Ba 5d": 30, "Al 3p": 12, "O 2p": 10, "the rest": 49}, "shares_of_the_highest_filled_state_percent": {"O 2p": 95, "Ba 5d": 4, "the rest": 1}, "shares_of_the_lowest_empty_state_percent": {"Ba 5d": 28, "Al 3p": 11, "O 2p": 6, "the rest": 55}}, "structure": {"cell": {"a": 5.687, "b": 14.811, "c": 5.812}, "sites": [["Ba", "8h", 0, 0.1184, 0.5072], ["Al", "4a", 0, 0, 0], ["Al", "4e", 0, 0.25, 0.0748], ["O", "4c", 0.25, 0.25, 0.25], ["O", "8g", 0.25, 0.0063, 0.25], ["O", "8h", 0, 0.1399, 0.9576]], "relaxed_in": "r²SCAN", "starting_structure": "a guess, made by putting other elements into a known structure and scaling its cell"}, "ground_state": {"method": "r²SCAN", "program": "our DFT code", "energy_above_hull_meV_per_atom": 141, "magnetic_order": "none"}, "notes_on_the_results": {"notes": ["The highest energy at which Ba 5p holds most of the states is −9.76 eV, and the next band begins 3.00 eV above that.", "The rest of the states lies in shells that aren't named, such as most elements' outer s, or in no orbital, as between the atoms. At the conduction-band bottom it is so large that the named shells are a poor description. Most metals' empty p shells aren't projected on, so their neighbours' counts and shares take in part of that weight.", "The remaining notes are on the crystal's structure and ground state.", "The crystal's relaxation began in space group Ima2 with 18 atoms in the primitive cell, and ended within 0.03 Å of the higher symmetry of space group Imma."]}, "run_times": {"this_property": ["Our DFT code, r²SCAN single point with density of states, 2 runs (18 atoms, 5×5×5 k-mesh, 11×11×11 k-mesh for the density of states): 25 to 28 s each on 16 vCPUs (AMD EPYC).", "Of these, the runs added for the analysis of the shells (methods run: r²SCAN) used 6.7 vCPU-minutes.", "Of these, the runs added for the analysis of the band edges (methods run: r²SCAN) used 7.5 vCPU-minutes.", "A calculation may also rest on runs that weren't added for it."]}}